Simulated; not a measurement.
{"formula": "TlWAsO6", "space_group": "Ima2", "property": "band gap", "method": {"name": "HSE06, without phonons or spin–orbit coupling, but for the values that name the coupling", "program": "dft", "known_error": "In our tests on 25 oxides of early transition metals to which it gave 2 to 4 eV, HSE06 missed the measured gap, mostly an edge of absorption, by 0.4 eV on average, and was usually too wide."}, "notes": ["The change that spin–orbit coupling makes to the gap is from HSE06 made self-consistent with it.", "Coordinates of k are in the reciprocal axes of the conventional cell."], "structure": {"cell": {"a": 6.784, "b": 9.746, "c": 7.344}, "sites": [["Tl", "4b", 0.25, 0.145, 0], ["W", "4b", 0.25, 0.7371, 0.2088], ["As", "4a", 0, 0, 0.4287], ["O", "4b", 0.25, 0.0667, 0.4248], ["O", "4b", 0.25, 0.6717, 0.435], ["O", "8c", 0.0537, 0.6248, 0.1068], ["O", "8c", 0.0537, 0.6271, 0.7525]], "relaxed_in": "r²SCAN", "starting_structure": "a guess, made by putting other elements into another crystal's structure, and relaxing or resizing it with learned potentials"}, "values": {"band_gap_eV": 3.68, "gap_type": "indirect", "valence_top_at": "zone-boundary point k = (0, 1, 0)", "conduction_bottom_at": "Γ", "least_direct_gap_eV": 4.05, "least_direct_gap_at": "zone-boundary point k = (0.5, 0.5, 0)", "band_gap_with_spin_orbit_eV": 3.67, "least_direct_gap_with_spin_orbit_eV": 4.0}, "ground_state": {"method": "r²SCAN", "program": "dft", "energy_above_hull_meV_per_atom": 9, "band_gap_eV": 2.85, "band_gap_with_spin_orbit_eV": 2.84, "magnetic_order": "none"}, "run_times": {"this_property": ["HSE06 single point with band energies, 2 runs (18 atoms): 16 s (16 k-points, bands at 1 k-point) and 38 s (45 k-points, bands at 7 k-points) on 16 vCPUs (Intel Xeon).", "HSE06+SOC single point with band energies (18 atoms, 16 k-points, bands at 1 k-point): 98 s on 16 vCPUs (Intel Xeon).", "Together these used 41 vCPU-minutes."]}}